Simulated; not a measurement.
{"series": "Paramagnetic pairs with C on a site of N in bulk hexagonal BN, at the charge +1", "what_changes": "its partner (a small v is a vacancy)", "about": "These values are gathered from the members' own records, and the series may have further members that aren't given here. A pair of members is compared in the methods that have both. The methods disagree on it if two put it in opposite orders, each by more than any stated margin, and it's otherwise too close to tell if one is within that margin. Signs are counted likewise. A percentage is null where the mean size is within the margin. Agreement between methods doesn't show that they're right.", "quantities": [{"quantity": "the principal hyperfine coupling of ¹¹B, for the shell and along the axis where it's largest in HSE06, in MHz", "methods_and_checks": ["These are calculated by DFT in VASP, in HSE06, a dielectric-dependent PBE0, r²SCAN and PBEsol, all at HSE06's static structure, with no spin–orbit coupling. Even in the hybrids, a small isotropic part can be off by tens of per cent or more for that reason, as each record's tests on radicals show. Each cell has one k-point. For the same spin density a coupling goes as 1/S. Against measured couplings, HSE06's median error in size was 7% for nuclei other than transition-metal guests' own, which passed our check, and 39% for those, which missed it: d³ and d⁵ ions were too small, and the d⁷ and d⁸ ions of Co, Ni and Cu too large."], "members": [{"member": "Be_B, S = 1/2", "HSE06": -16.9, "DD-PBE0": -17.1, "r²SCAN": -18.8, "PBEsol": -11.3}, {"member": "C_B, S = 1/2", "HSE06": -21.1, "DD-PBE0": -21.4, "r²SCAN": -21.6, "PBEsol": -14.2}, {"member": "C_N, S = 1/2", "HSE06": -20.2, "DD-PBE0": -20.3, "r²SCAN": -21.8, "PBEsol": -13.1}, {"member": "Mg_B, S = 1/2", "HSE06": -14.0, "DD-PBE0": -14.1, "r²SCAN": -16.3, "PBEsol": -10.9}, {"member": "O_N, S = 1/2", "HSE06": -27.3, "DD-PBE0": -27.4, "r²SCAN": -27.3, "PBEsol": -21.2}, {"member": "Si_B, S = 1/2", "HSE06": -23.8, "DD-PBE0": -23.9, "r²SCAN": -25.6, "PBEsol": -18.5}, {"member": "v_N, S = 1/2", "HSE06": -28.0, "DD-PBE0": -28.1, "r²SCAN": -27.8, "PBEsol": -21.4}], "agreement": {"margin": 1.0, "all methods": {"on_each_member's_sign": {"agree": 7, "disagree": 0}, "on_each_pair's_order": {"agree": 18, "disagree": 0, "too_close_to_tell": 3}}, "DD-PBE0 against HSE06": {"on_each_member's_sign": {"agree": 7, "disagree": 0}, "on_each_pair's_order": {"agree": 19, "disagree": 0, "too_close_to_tell": 2}, "mean_difference": -0.143, "mean_absolute_difference_as_percent_of_the_mean_size": 0.7, "mean_absolute_difference_in_changes_between_members_as_percent_of_their_mean_size": 1.2}, "r²SCAN against HSE06": {"on_each_member's_sign": {"agree": 7, "disagree": 0}, "on_each_pair's_order": {"agree": 19, "disagree": 0, "too_close_to_tell": 2}, "mean_difference": -1.13, "mean_absolute_difference_as_percent_of_the_mean_size": 5.5, "mean_absolute_difference_in_changes_between_members_as_percent_of_their_mean_size": 19.0}, "PBEsol against HSE06": {"on_each_member's_sign": {"agree": 7, "disagree": 0}, "on_each_pair's_order": {"agree": 18, "disagree": 0, "too_close_to_tell": 3}, "mean_difference": 5.81, "mean_absolute_difference_as_percent_of_the_mean_size": 26.9, "mean_absolute_difference_in_changes_between_members_as_percent_of_their_mean_size": 24.4}}}, {"quantity": "the principal hyperfine coupling of ¹⁴N, for the shell and along the axis where it's largest in HSE06, in MHz", "methods_and_checks": ["These are calculated by DFT in VASP, in HSE06, a dielectric-dependent PBE0, r²SCAN and PBEsol, all at HSE06's static structure, with no spin–orbit coupling. Even in the hybrids, a small isotropic part can be off by tens of per cent or more for that reason, as each record's tests on radicals show. Each cell has one k-point. For the same spin density a coupling goes as 1/S. Against measured couplings, HSE06's median error in size was 7% for nuclei other than transition-metal guests' own, which passed our check, and 39% for those, which missed it: d³ and d⁵ ions were too small, and the d⁷ and d⁸ ions of Co, Ni and Cu too large."], "members": [{"member": "Be_B, S = 1/2", "HSE06": 74.9, "DD-PBE0": 75.9, "r²SCAN": 81.0, "PBEsol": 46.6}, {"member": "C_B, S = 1/2", "HSE06": 10.8, "DD-PBE0": 10.9, "r²SCAN": 11.7, "PBEsol": 7.47}, {"member": "C_N, S = 1/2", "HSE06": 17.9, "DD-PBE0": 17.9, "r²SCAN": 20.4, "PBEsol": 13.9}, {"member": "Mg_B, S = 1/2", "HSE06": 100.0, "DD-PBE0": 101.0, "r²SCAN": 107.0, "PBEsol": 72.1}, {"member": "O_N, S = 1/2", "HSE06": 6.57, "DD-PBE0": 6.5, "r²SCAN": 8.26, "PBEsol": 6.04}, {"member": "Si_B, S = 1/2", "HSE06": 6.51, "DD-PBE0": 6.48, "r²SCAN": 8.07, "PBEsol": 6.26}, {"member": "v_N, S = 1/2", "HSE06": 8.22, "DD-PBE0": 8.17, "r²SCAN": 10.4, "PBEsol": 7.59}], "agreement": {"margin": 1.0, "all methods": {"on_each_member's_sign": {"agree": 7, "disagree": 0}, "on_each_pair's_order": {"agree": 19, "disagree": 0, "too_close_to_tell": 2}}, "DD-PBE0 against HSE06": {"on_each_member's_sign": {"agree": 7, "disagree": 0}, "on_each_pair's_order": {"agree": 20, "disagree": 0, "too_close_to_tell": 1}, "mean_difference": 0.279, "mean_absolute_difference_as_percent_of_the_mean_size": 1.0, "mean_absolute_difference_in_changes_between_members_as_percent_of_their_mean_size": 1.3}, "r²SCAN against HSE06": {"on_each_member's_sign": {"agree": 7, "disagree": 0}, "on_each_pair's_order": {"agree": 20, "disagree": 0, "too_close_to_tell": 1}, "mean_difference": 3.13, "mean_absolute_difference_as_percent_of_the_mean_size": 9.8, "mean_absolute_difference_in_changes_between_members_as_percent_of_their_mean_size": 6.6}, "PBEsol against HSE06": {"on_each_member's_sign": {"agree": 7, "disagree": 0}, "on_each_pair's_order": {"agree": 19, "disagree": 0, "too_close_to_tell": 2}, "mean_difference": -9.28, "mean_absolute_difference_as_percent_of_the_mean_size": 28.9, "mean_absolute_difference_in_changes_between_members_as_percent_of_their_mean_size": 33.3}}}]}